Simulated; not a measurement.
{"material": "6H SiC(0001)B on F-43m GaN(111)A", "family": "junctions of semiconductors and insulators", "design": {"substrate": "GaN F-43m", "film": "SiC 6H", "fit": 1}, "method": "One abrupt interface between two stoichiometric slabs in vacuum, at 0 K, with the film strained to the substrate. Indices are on the axes of each space group's standard setting. Each crystal was relaxed beforehand in r²SCAN+rVV10 in VASP. The learned potential PET-MAD ranked its faces and endings, and with D3 chose the arrangement, and but for magnetic metals and some other magnets set the film's thinning and inner displacements and each slab's far face, which DFT holds as they are. r²SCAN+rVV10 in our DFT code (PAW, 480 eV, dipole correction) relaxed up to 6 Å on each side of the interface, and the same atoms of each slab alone, for up to three pairs of endings. The values are those of the pair whose joined cell has the lowest energy in that DFT, once their unlike far faces are allowed for. The joined cells have the same atoms, and what one far face costs more than another is taken from single points of the same method, on slabs as wide as one repeat of the ending, which have those far faces, as the potential relaxed them, under the same top. Band edges are those of the unstrained bulk crystals in HSE06, plus any spin–orbit shift, lined up by the atoms' potentials in each slab's middle, and followed to the interface along any field there. The spin–orbit shifts of GaN are from r²SCAN in VASP.", "check_against_measurements": {"summary": "The valence offsets were compared with published measurements on 103 pairs, whatever face was measured, and the conduction offsets on 40, many of them derived from measured gaps. They were 0.91 and 0.93 eV off (root mean square). Half of the valence offsets were within 0.38 eV, but 19 missed by over 1 eV, and the worst by 3.9 eV. Sorted afterwards, those with a face that is said to be made neutral by a partly filled plane, or with a warning of a field, did no better than predicting no change, and those with a gap of over 6 eV were about 1.2 eV off. The work and the dipole are unchecked. About a fifth of the library was added after this comparison: most of its magnets, ordered alloys and semimetals, every crystal of over 24 atoms, and those with Pr, Nd or a noble gas.", "properties": {"valence offset": {"bar": "missed, with a mean error in a change of 0.92 eV, against a bar of 0.35 and 1.76 for predicting no change", "least_change_taken_as_resolved": "0.95 eV"}, "conduction offset": {"bar": "missed, with a mean error in a change of 0.70 eV, against a bar of 0.35 and 1.42 for predicting no change", "least_change_taken_as_resolved": "0.95 eV"}}}, "known_limit": "Our DFT code often warns that a k-mesh, which is shifted off Γ, lacks the crystal's symmetry. For 107 bulk crystals with that warning, the HSE06 gaps were within 0.1 eV of VASP's. Its effect on the slabs is untested.", "warnings": ["Nothing tests how far the two crystals would react in time, or whether this interface could be grown. Other faces, endings or oxygen contents can give very different values."], "caution": "Some of these results are doubtful; see the notes after them.", "substrate": {"formula": "GaN", "space_group": "F-43m", "lattice_lengths_A": [4.497, 4.497, 4.497], "face": "(111)A", "cells_in_the_ending": 4, "outer_planes_before_relaxing": "Ga₃, N₄ at 0.6 Å, Ga₄ at 2.6 Å", "on_the_relaxed_bare_face": "each element's outermost atom lies at a depth of 0.0 Å for Ga and 0.3 Å for N", "hse06_gap_eV": 3.0, "r2scan_rvv10_gap_without_spin_orbit_coupling_eV": 2.14, "spin_orbit_coupling_included": true, "bare_ionisation_energy_eV": 5.45, "bare_electron_affinity_eV": 2.44}, "film": {"formula": "SiC", "space_group": "P6_3mc (6H)", "lattice_lengths_A": [3.074, 3.074, 15.086], "face": "(0001)B", "cells_in_the_ending": 4, "outer_planes_before_relaxing": "Si, C₄ at 1.9 Å, Si₄ at 2.5 Å", "on_the_relaxed_bare_face": "each element's outermost atom lies at a depth of 0.0 Å for Si and 0.9 Å for C", "note": "The lattice lengths are the unstrained crystal's, and the bare levels the strained film's.", "hse06_gap_eV": 2.91, "r2scan_rvv10_gap_without_spin_orbit_coupling_eV": 2.36, "spin_orbit_coupling_included": false, "bare_ionisation_energy_eV": 6.25, "bare_electron_affinity_eV": 3.33}, "fit": "4 cells of SiC(0001)B on 4 of GaN(111)A, in 35.0 Å² and 144 atoms; the film is strained by +3.4% and +3.4% in the plane and −0.7% along its normal", "values": {"valence_offset_eV": 0.86, "conduction_offset_eV": 0.77, "work_of_separation_J_per_m2": 6.36, "shortest_distance_across_A": 1.81, "interface_dipole_eV": 1.66, "alignment": "staggered (type II), with the lower conduction edge in GaN and the higher valence edge in SiC"}, "standard_errors": {"work_of_separation_J_per_m2": 0.02, "valence_offset_eV": 0.18, "conduction_offset_eV": 0.18, "interface_dipole_eV": 0.18}, "definitions": {"valence_offset_eV": "The film's valence edge less the substrate's.", "conduction_offset_eV": "The film's conduction edge less the substrate's.", "work_of_separation_J_per_m2": "The energy to part the interface into two relaxed slabs, with the film still strained.", "shortest_distance_across_A": "The shortest distance between an atom of the substrate and one of the film.", "interface_dipole_eV": "How far joining raises the film's levels against the substrate's, from where a common vacuum level puts them.", "standard_errors": "Rough allowances for tied endings, a field in a slab, charge in r²SCAN's bands or a semimetal's gap on the k-mesh. They aren't statistical, and leave out the method's own error."}, "search": ["the learned potential PET-MAD, with D3's dispersion, relaxed 96 placings of 6 pairs of endings, and has a work of separation of 6.49 J/m² for this one", "GaN(111)A is made neutral by a partly filled outer plane, and ends, before relaxing and in 4 cells of its face, in Ga₃, N₄ at 0.6 Å, Ga₄ at 2.6 Å", "SiC(0001)B is made neutral by a partly filled outer plane, and ends, before relaxing and in 4 cells of its face, in Si, C₄ at 1.9 Å, Si₄ at 2.5 Å"], "other_endings": ["in the same DFT with SiC ending in another arrangement of the same planes, which ranks 0.01 J/m² behind: valence offset +0.93 eV, conduction offset +0.84 eV, dipole +1.60 eV and work of separation 6.31 J/m², with a bare ionisation energy of 6.12 eV for SiC and Si–N nearest across (its joined cell's furthest atom, of N, moved 0.13 Å; less sure, for a field in a slab, next to no gap in the joined cell, states deep in a bare slab's gap and a rearranged bare slab)", "in the same DFT with GaN ending in N, Ga₄ at 1.9 Å, N₄ at 2.6 Å and SiC ending in C₃, Si₄ at 0.6 Å, C₄ at 2.5 Å, which ranks 0.26 J/m² behind: valence offset +0.00 eV, conduction offset −0.09 eV, dipole −0.09 eV and work of separation 6.52 J/m², with a bare ionisation energy of 7.61 eV for GaN, a bare ionisation energy of 7.52 eV for SiC and Si–N nearest across (its joined cell's furthest atom, of N, moved 0.10 Å; less sure, for a field in a slab, next to no gap in the joined cell, states deep in a bare slab's gap and a rearranged bare slab)", "another pair of endings ties with the first in this ranking, so its values could have come first"], "bonding": "shortest distance across 1.81 Å (Si–N, the film's atom first); contacts within 1.17 times their covalent radii and 0.7 Å of both atoms' shortest: Si–N 8.6 per nm² at 1.81 Å, C–Ga 8.6 per nm² at 1.98 Å", "structure": {"cell_A": [[6.359, 0.0, 0.0], [-3.18, 5.507, 0.0], [0.0, 0.0, 60.48]], "symbols": "Ga N N N N Ga Ga Ga Ga N N N N Ga Ga Ga Ga N N N N Ga Ga Ga Ga N N N N Ga Ga Ga Ga N N N N Ga Ga Ga Ga N N N N Ga Ga Ga Ga N N N N Ga Ga Ga Ga N N N N Ga Ga Ga Ga N N N N Ga Ga Ga Si Si Si C C C C Si Si Si Si C C C C Si Si Si Si C C C C Si Si Si Si C C C C Si Si Si Si C C C C Si Si Si Si C C C C Si Si Si Si C C C C Si Si Si Si C C C C Si Si Si Si C C C C Si", "substrate_atoms": 72, "positions_from_the_learned_potential_A": [[-1.56, 2.76, 7.52], [-1.59, 2.75, 9.45], [-3.18, 5.51, 9.57], [1.59, 2.75, 9.57], [-0.0, 5.51, 9.57], [0.03, 3.69, 10.04], [1.59, 0.92, 9.98], [3.16, 3.69, 10.03], [4.77, 0.88, 10.04], [-0.0, 3.67, 12.04], [1.59, 0.92, 12.04], [3.19, 3.67, 12.04], [4.77, 0.92, 12.04], [1.59, 4.59, 12.64], [3.18, 1.83, 12.64], [-1.59, 4.6, 12.64], [0.01, 1.83, 12.64], [1.59, 4.59, 14.61], [3.18, 1.84, 14.61], [-1.59, 4.59, 14.61], [-0.0, 1.84, 14.61], [0.0, 0.0, 15.26], [-1.59, 2.75, 15.26], [-0.0, 5.51, 15.26], [1.59, 2.75, 15.26], [0.0, 0.0, 17.21], [-1.59, 2.75, 17.21], [-0.0, 5.51, 17.21], [1.59, 2.75, 17.21], [1.59, 0.92, 17.86], [-0.0, 3.67, 17.86], [4.77, 0.92, 17.86], [3.18, 3.67, 17.86], [1.59, 0.92, 19.8], [-0.0, 3.67, 19.8], [4.77, 0.92, 19.8], [3.18, 3.67, 19.8], [3.18, 1.84, 20.45], [1.59, 4.59, 20.45], [0.0, 1.84, 20.45], [-1.59, 4.59, 20.45], [3.18, 1.84, 22.4], [1.59, 4.59, 22.4], [0.0, 1.84, 22.4], [-1.59, 4.59, 22.4], [-1.59, 2.75, 23.05], [-0.0, 0.0, 23.05], [1.59, 2.75, 23.05], [3.18, 0.0, 23.05], [-1.59, 2.75, 24.99], [-0.0, 0.0, 24.99], [1.59, 2.75, 24.99], [3.18, 0.0, 24.99], [-0.0, 3.67, 25.64], [1.59, 0.92, 25.64], [3.18, 3.67, 25.64], [4.77, 0.92, 25.64], [-0.0, 3.67, 27.64], [1.59, 0.92, 27.59], [3.18, 3.67, 27.58], [4.77, 0.92, 27.59], [1.6, 4.6, 28.23], [3.18, 1.84, 28.21], [-1.61, 4.6, 28.23], [-0.0, 1.82, 28.23], [1.69, 4.65, 30.2], [3.17, 1.83, 30.13], [-1.71, 4.65, 30.2], [-0.01, 1.71, 30.19], [4.74, 2.74, 30.86], [3.17, 0.03, 30.86], [1.61, 2.74, 30.86], [3.18, 3.74, 52.96], [1.53, 0.88, 52.96], [4.82, 0.88, 52.96], [3.17, 1.83, 52.78], [-0.0, 1.76, 52.76], [-1.66, 4.62, 52.76], [1.65, 4.63, 52.76], [3.18, 1.84, 50.8], [-0.0, 1.87, 50.91], [-1.56, 4.57, 50.91], [1.55, 4.57, 50.91], [3.18, 3.67, 50.28], [-0.0, 3.67, 50.27], [1.59, 0.92, 50.28], [4.76, 0.92, 50.28], [3.18, 3.67, 48.38], [-0.0, 3.67, 48.38], [1.59, 0.92, 48.38], [4.76, 0.92, 48.38], [4.77, 2.75, 47.78], [1.59, 2.75, 47.78], [-0.0, 5.51, 47.78], [3.18, 5.51, 47.78], [4.76, 2.75, 45.88], [1.59, 2.75, 45.88], [-0.0, 5.51, 45.88], [3.18, 5.51, 45.88], [3.18, 1.83, 45.28], [-0.0, 1.83, 45.28], [-1.59, 4.59, 45.28], [1.59, 4.59, 45.28], [3.18, 1.83, 43.39], [-0.0, 1.83, 43.39], [-1.59, 4.59, 43.39], [1.59, 4.59, 43.39], [4.77, 2.75, 42.78], [1.59, 2.75, 42.78], [-0.0, 5.51, 42.78], [3.18, 5.51, 42.78], [4.76, 2.75, 40.89], [1.59, 2.75, 40.89], [-0.0, 5.51, 40.89], [3.17, 5.51, 40.89], [3.17, 3.67, 40.28], [-0.0, 3.67, 40.28], [1.59, 0.92, 40.28], [4.76, 0.92, 40.28], [3.17, 3.67, 38.39], [-0.0, 3.67, 38.39], [1.58, 0.92, 38.39], [4.76, 0.92, 38.39], [3.17, 1.83, 37.79], [-0.0, 1.83, 37.79], [-1.59, 4.59, 37.79], [1.58, 4.59, 37.79], [3.17, 1.83, 35.89], [-0.0, 1.83, 35.9], [-1.6, 4.59, 35.9], [1.58, 4.59, 35.9], [3.17, 3.68, 35.29], [-0.01, 3.67, 35.3], [1.58, 0.91, 35.29], [4.77, 0.91, 35.29], [3.17, 3.66, 33.39], [-0.01, 3.67, 33.41], [1.59, 0.92, 33.39], [4.76, 0.92, 33.39], [4.77, 2.75, 32.84], [1.58, 2.75, 32.84], [-0.01, 5.5, 32.84], [3.17, 5.51, 32.71], [3.17, 5.51, 30.82]], "relaxed_positions_A": [[-1.56, 2.76, 7.52], [-1.59, 2.75, 9.45], [-3.18, 5.51, 9.57], [1.59, 2.75, 9.57], [-0.0, 5.51, 9.57], [0.03, 3.69, 10.04], [1.59, 0.92, 9.98], [3.16, 3.69, 10.03], [4.77, 0.88, 10.04], [-0.0, 3.67, 12.04], [1.59, 0.92, 12.04], [3.19, 3.67, 12.04], [4.77, 0.92, 12.04], [1.59, 4.59, 12.64], [3.18, 1.83, 12.64], [-1.59, 4.6, 12.64], [0.01, 1.83, 12.64], [1.59, 4.59, 14.61], [3.18, 1.84, 14.61], [-1.59, 4.59, 14.61], [0.0, 1.84, 14.61], [0.0, 0.0, 15.26], [-1.59, 2.75, 15.26], [0.0, 5.51, 15.26], [1.59, 2.75, 15.26], [0.0, 0.0, 17.21], [-1.59, 2.75, 17.21], [0.0, 5.51, 17.21], [1.59, 2.75, 17.21], [1.59, 0.92, 17.86], [0.0, 3.67, 17.86], [4.77, 0.92, 17.86], [3.18, 3.67, 17.86], [1.59, 0.92, 19.8], [0.0, 3.67, 19.8], [4.77, 0.92, 19.8], [3.18, 3.67, 19.8], [3.18, 1.84, 20.45], [1.59, 4.59, 20.45], [0.0, 1.84, 20.45], [-1.59, 4.59, 20.45], [3.18, 1.84, 22.4], [1.59, 4.59, 22.4], [0.0, 1.84, 22.4], [-1.59, 4.59, 22.4], [-1.59, 2.75, 23.05], [0.0, 0.0, 23.05], [1.59, 2.75, 23.05], [3.18, 0.0, 23.05], [-1.59, 2.75, 24.99], [0.0, 0.0, 24.99], [1.59, 2.75, 24.99], [3.18, 0.0, 24.99], [0.0, 3.67, 25.64], [1.59, 0.92, 25.64], [3.18, 3.67, 25.64], [4.77, 0.92, 25.64], [-0.0, 3.67, 27.64], [1.59, 0.92, 27.58], [3.18, 3.67, 27.58], [4.77, 0.92, 27.58], [1.61, 4.6, 28.23], [3.18, 1.84, 28.22], [-1.61, 4.6, 28.23], [-0.0, 1.81, 28.23], [1.7, 4.66, 30.2], [3.18, 1.83, 30.13], [-1.71, 4.65, 30.2], [-0.0, 1.7, 30.2], [4.74, 2.74, 30.87], [3.18, 0.03, 30.87], [1.61, 2.74, 30.87], [3.18, 3.74, 52.98], [1.53, 0.88, 52.98], [4.82, 0.88, 52.98], [3.17, 1.84, 52.8], [-0.0, 1.76, 52.78], [-1.65, 4.62, 52.78], [1.65, 4.63, 52.78], [3.18, 1.84, 50.81], [-0.0, 1.87, 50.93], [-1.56, 4.57, 50.93], [1.56, 4.57, 50.93], [3.18, 3.67, 50.3], [-0.0, 3.67, 50.28], [1.59, 0.92, 50.3], [4.76, 0.92, 50.3], [3.18, 3.67, 48.4], [-0.0, 3.67, 48.4], [1.59, 0.92, 48.4], [4.76, 0.92, 48.4], [4.77, 2.75, 47.79], [1.59, 2.75, 47.79], [-0.0, 5.51, 47.79], [3.18, 5.51, 47.79], [4.76, 2.75, 45.9], [1.59, 2.75, 45.9], [-0.0, 5.51, 45.9], [3.18, 5.51, 45.9], [3.18, 1.83, 45.3], [-0.0, 1.83, 45.3], [-1.59, 4.59, 45.3], [1.59, 4.59, 45.3], [3.18, 1.83, 43.41], [-0.0, 1.83, 43.41], [-1.59, 4.59, 43.41], [1.59, 4.59, 43.41], [4.77, 2.75, 42.79], [1.59, 2.75, 42.79], [-0.0, 5.51, 42.79], [3.18, 5.51, 42.79], [4.76, 2.75, 40.91], [1.59, 2.75, 40.91], [-0.0, 5.51, 40.91], [3.18, 5.51, 40.91], [3.18, 3.67, 40.3], [-0.0, 3.67, 40.3], [1.59, 0.92, 40.3], [4.76, 0.92, 40.3], [3.17, 3.67, 38.41], [-0.0, 3.67, 38.41], [1.58, 0.92, 38.41], [4.76, 0.92, 38.41], [3.17, 1.83, 37.81], [-0.0, 1.83, 37.81], [-1.59, 4.59, 37.81], [1.58, 4.59, 37.81], [3.18, 1.83, 35.9], [-0.0, 1.84, 35.91], [-1.59, 4.59, 35.91], [1.58, 4.59, 35.91], [3.18, 3.68, 35.29], [-0.01, 3.67, 35.31], [1.58, 0.91, 35.29], [4.77, 0.91, 35.29], [3.17, 3.66, 33.4], [-0.0, 3.67, 33.42], [1.59, 0.92, 33.4], [4.76, 0.92, 33.4], [4.77, 2.75, 32.85], [1.58, 2.75, 32.85], [-0.0, 5.5, 32.85], [3.17, 5.51, 32.72], [3.18, 5.51, 30.82]], "largest_force_eV_per_A": 0.025}, "notes_on_the_results": {"warnings": ["The slab of GaN carries a field, by which its levels are put 1.04 eV lower at the interface than in its middle. The values are less sure for that.", "Alone, the slab of GaN has states deep in its gap, as a face that isn't fully reconstructed does. Its bare levels, the dipole and the work may therefore be far from a real surface's, and so may the line-up where the crystals hardly bond.", "The slab of SiC carries a field, by which its levels are put 0.62 eV higher at the interface than in its middle. The values are less sure for that.", "Alone, the slab of SiC has states deep in its gap, as a face that isn't fully reconstructed does. Its bare levels, the dipole and the work may therefore be far from a real surface's, and so may the line-up where the crystals hardly bond.", "The joined cell has next to no gap in r²SCAN, so the offsets depend on how the states there are filled.", "Alone, the slab of SiC has rearranged, moving an atom of Si by 2.1 Å. Its bare levels are that slab's, and the work is measured against it.", "The comparison with measurements ranked the pairs of endings by their works of separation less the learned potential's costs of cutting their faces, and wasn't repeated with this ranking."]}, "run_times": ["structure search with the learned potential PET-MAD and D3 (144 atoms): 1,035 s on 16 vCPUs (AMD EPYC).", "r²SCAN+rVV10 potentials and edges of a bulk crystal in our DFT code, 2 runs (2 to 12 atoms): 6 to 10 s each on 16 vCPUs (AMD EPYC).", "HSE06 band edges of a bulk crystal in our DFT code, 2 runs (2 to 12 atoms): 4 to 13 s each on 16 vCPUs (AMD EPYC, Intel Xeon).", "r²SCAN+rVV10 relaxation of a slab in our DFT code, 8 runs (72 to 144 atoms): 42 to 314 s each on 16 vCPUs (AMD EPYC).", "r²SCAN+rVV10 single point of a slab in our DFT code, 8 runs (72 to 144 atoms): 29 to 263 s each on 16 vCPUs (AMD EPYC).", "r²SCAN+rVV10 single points of two or three slabs that differ in their far faces, for the ranking, in our DFT code, 3 runs (72 to 120 atoms): 139 to 216 s each on 16 vCPUs (Intel Xeon).", "HSE06 band edges of GaN, at listed points and over the zone, in our DFT code (2 atoms): 10 s on 16 vCPUs (Intel Xeon).", "HSE06 band edges of SiC, at listed points and over the zone, in our DFT code (12 atoms): 10 s on 16 vCPUs (AMD EPYC)."]}